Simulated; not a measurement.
{"subject": "Segregation of Si to the Σ13 (510)[001] symmetric tilt boundary of Mo (bcc)", "series": ["Guests at the Σ13 (510)[001] symmetric tilt boundary of Mo (bcc), in which the guest changes", "Si at the grain boundaries of Mo (bcc), in which the boundary changes", "Si at the Σ13 (510)[001] symmetric tilt boundary of bcc metals, in which the host changes"], "method": "Plane-wave PAW r²SCAN, at a cutoff of 450 eV, with no spin–orbit coupling, zero-point energy or entropy. The periodic cell has 126 sites and one guest for every 0.76 nm² of the boundary, 9.3 Å from its images. Its size is fixed, and its second boundary, whose atoms are held, is 13.2 Å away. The learned potential PET-MAD proposed forms at the boundary from 62 starts. r²SCAN relaxed 7 of those forms, mostly the likeliest to be lowest. The perfect crystal, in a cell of 128 sites, was searched likewise. The starts had the guest both on sites and in holes, and an atom that it replaces goes to the perfect crystal. A guest beside a vacancy wasn't tried, and a large one may lie lower there. Relaxations ran to 0.015 eV/Å, looser than the program's default, on 6 k-points with a Gaussian smearing of 0.25 eV. Each energy is a single point on 30 k-points, at a smearing of 0.15 eV, with a search for lower electronic states, extrapolated to no smearing. In those the program solves a few k-points and interpolates to the rest, which isn't its default, and the search's trials take a coarser mesh. The other cells' meshes are about as dense. The other methods are such single points on r²SCAN's lowest structures, scaled to their own volume of Mo: PBEsol (300 eV, lengths × 0.9932) and RPBE (300 eV, lengths × 1.008). Neighbours are an element's atoms up to 1.25 times as far as its nearest. A segregation energy is a form's energy less that of the guest's lowest form in the perfect crystal, so a negative one means that the boundary binds it. Whether the guest would dissolve or precipitate isn't tested.", "known_errors": "In our tests on 14 cases in metals, twice the area moved the lowest segregation energy by 0.04 eV on average (6% of the mean size, and at most 0.20 eV), and the change in the work of separation by 0.05 eV on average (5% of the mean size, and at most 0.39 eV). Harder searches on other potentials found a form over 0.05 eV lower, in the bulk or at the boundary, in none of 40 random cases, and on the faces in 1 of 40.", "lab_check": "This sort missed its lab check, of segregation energies in metals. Differences between guests' enthalpies in one metal were off by 0.43 eV, or 139% of their measured size. The median of three of our higher-energy boundaries stood for a polycrystal. Ours is the lowest site's energy at 0 K, while a measurement is made hot, and averages over many sites.", "clean_boundary": {"method": "r²SCAN", "crystal": "bcc", "sigma": 13, "disorientation_deg": 22.62, "energy_J_m2": 1.951, "excess_volume_A": 0.21, "work_of_separation_J_m2": 4.9, "roomiest_hole_radius_A": 2.31, "roomiest_hole_radius_in_the_bulk_A": 1.76, "repeat_in_coincidence_cells": 1, "found_by": "A search of 3,068 trials on interatomic potentials, ranked by the learned PET-MAD, varied the grains' slide, the boundary's number of atoms and its repeat, at the crystal's composition. r²SCAN relaxed the lowest candidates, and this is the lowest of those that ended soundly, or the simplest that ties with it."}, "in_the_perfect_crystal": [{"form": "in place of Mo", "r²SCAN": {"site_without_the_guest": {"neighbours": "14 Mo at a mean 2.91 Å", "Voronoi_volume_A3": 15.6}, "guest_to_neighbours_A": {"Mo": [2.74, 2.74, 2.74, 2.74, 2.74, 2.74, 2.74, 2.74, 3.11, 3.11, 3.11, 3.11, 3.11, 3.11]}, "guest_Voronoi_volume_A3": 15.6, "largest_move_of_the_host_A": 0.04, "guest_Bader_charge_e": -0.56}}], "at_the_boundary": [{"form": "interstitial, on the plane", "such_places_per_nm2": 3.95, "r²SCAN": {"nearest_site_of_the_clean_cell_A": 2.28, "guest_to_neighbours_A": {"Mo": [2.47, 2.47, 2.47, 2.47, 2.48, 2.48, 2.48, 2.48, 3.01]}, "guest_Voronoi_volume_A3": 12.6, "largest_move_of_the_host_A": 0.2, "guest_Bader_charge_e": -0.72, "segregation_energy_eV": -1.05}}, {"form": "in place of Mo, 1.3 Å from the plane", "such_places_per_nm2": 7.9, "r²SCAN": {"site_without_the_guest": {"neighbours": "10 Mo at a mean 2.78 Å", "Voronoi_volume_A3": 16.1}, "guest_to_neighbours_A": {"Mo": [2.52, 2.55, 2.55, 2.63, 2.64, 2.66, 2.66, 2.77, 3.04]}, "guest_Voronoi_volume_A3": 15.0, "largest_move_of_the_host_A": 0.19, "guest_Bader_charge_e": -0.61, "segregation_energy_eV": -1.05}}, {"form": "in place of Mo, on the plane (the tightest site)", "such_places_per_nm2": 3.95, "r²SCAN": {"site_without_the_guest": {"neighbours": "13 Mo at a mean 2.84 Å", "Voronoi_volume_A3": 15.0}, "guest_to_neighbours_A": {"Mo": [2.62, 2.62, 2.62, 2.62, 2.7, 2.7, 2.72, 2.72, 2.93, 2.93, 3.08, 3.16, 3.16]}, "guest_Voronoi_volume_A3": 14.6, "largest_move_of_the_host_A": 0.09, "guest_Bader_charge_e": -0.55, "segregation_energy_eV": -0.67}}, {"form": "in place of Mo, 2.2 Å from the plane", "such_places_per_nm2": 7.9, "r²SCAN": {"site_without_the_guest": {"neighbours": "12 Mo at a mean 2.89 Å", "Voronoi_volume_A3": 16.5}, "guest_to_neighbours_A": {"Mo": [2.6, 2.61, 2.63, 2.64, 2.82, 2.89, 2.9, 2.94, 2.94, 3.13, 3.13, 3.19]}, "guest_Voronoi_volume_A3": 16.2, "largest_move_of_the_host_A": 0.1, "guest_Bader_charge_e": -0.61, "segregation_energy_eV": -0.36}}, {"form": "in place of Mo, 3.0 Å from the plane", "such_places_per_nm2": 7.9, "r²SCAN": {"site_without_the_guest": {"neighbours": "14 Mo at a mean 2.90 Å", "Voronoi_volume_A3": 15.4}, "guest_to_neighbours_A": {"Mo": [2.63, 2.63, 2.68, 2.68, 2.75, 2.75, 2.8, 2.8, 2.93, 2.97, 3.04, 3.15, 3.15]}, "guest_Voronoi_volume_A3": 15.2, "largest_move_of_the_host_A": 0.08, "guest_Bader_charge_e": -0.56, "segregation_energy_eV": -0.08}}, {"form": "on a site of Mo, whose atom it has pushed into a hole, 1.3 Å from the plane", "such_places_per_nm2": 7.9, "r²SCAN": {"site_without_the_guest": {"neighbours": "10 Mo at a mean 2.78 Å", "Voronoi_volume_A3": 16.1}, "guest_off_that_site_A": 0.36, "guest_to_neighbours_A": {"Mo": [2.46, 2.5, 2.58, 2.62, 2.62, 2.63, 2.69, 2.85, 2.9, 2.94, 2.98]}, "guest_Voronoi_volume_A3": 14.2, "largest_move_of_the_host_but_for_the_pushed_atom_A": 0.48, "guest_Bader_charge_e": -0.55, "segregation_energy_eV": 0.3}}, {"form": "in place of Mo, on the plane (the roomiest site)", "such_places_per_nm2": 3.95, "r²SCAN": {"site_without_the_guest": {"neighbours": "15 Mo at a mean 3.09 Å", "Voronoi_volume_A3": 18.9}, "guest_to_neighbours_A": {"Mo": [2.88, 2.88, 2.88, 2.89, 2.96, 2.96, 2.97, 2.98, 3.09, 3.1, 3.11, 3.31, 3.32, 3.53, 3.54]}, "guest_Voronoi_volume_A3": 19.0, "largest_move_of_the_host_A": 0.06, "guest_Bader_charge_e": -0.55, "segregation_energy_eV": 0.45}}], "lowest_form": {"segregation_energy_eV": {"r²SCAN": -1.05, "PBEsol": -0.88, "RPBE": -0.98}, "agreement": "The methods agree on the sign. In r²SCAN, PBEsol and RPBE the boundary binds the guest. They span 0.17 eV, or 16% of the largest."}, "cohesion": {"method": "The cell is parted at the weakest cut that was found for the clean boundary (others may be as weak) by 13 Å of vacuum, with a dipole correction, and relaxed. The change in the work of separation is the guest's energy on the faces less that in its lowest form at the boundary (Rice and Wang's measure), so a positive one strengthens it and a negative one embrittles it. This is ideal brittle parting, with no plasticity, and it matters only as far as the guest gathers there. r²SCAN relaxed 3 of the potential's forms on the faces.", "lab_check": "This sort passed its lab check, of the sign of a guest's effect on cohesion in metals. Most of those measurements are loose, and the size of the change is unchecked.", "with_the_guest_in_its_lowest_form_on_or_just_under_either_face": {"form": "added, 0.4 Å beyond the outermost plane of a face", "r²SCAN": {"guest_to_neighbours_A": {"Mo": [2.54, 2.54, 2.55, 2.55, 2.76, 2.91]}, "largest_move_of_the_host_A": 0.13, "guest_Bader_charge_e": -0.62, "change_in_work_function_eV": 0.16, "segregation_energy_eV": -1.8}, "change_in_work_of_separation_eV_per_guest": {"r²SCAN": -0.75, "PBEsol": -0.73, "RPBE": -0.66}, "at_this_coverage": {"r²SCAN": {"J_m2": -0.16, "percent_of_the_clean_work": -3.2}}, "agreement": "The methods agree on the sign. In r²SCAN, PBEsol and RPBE it lowers the work of separation of the boundary. They span 0.09 eV, or 12% of the largest."}, "with_the_guest_left_where_that_cut_finds_it": "the same form"}, "structure": {"about": "The lowest form at the boundary, relaxed in r²SCAN, in Å, from the guest outwards. The boundary is normal to z.", "cell": [[4.726, 8.033, 0.0], [-4.726, 8.033, 0.0], [0.0, 0.0, 26.383]], "atoms": "Si 0.00 0.00 0.00; Mo 1.64 1.27 -1.35; Mo -1.64 1.27 1.35; Mo -1.64 1.26 -1.35; Mo 1.64 1.27 1.35; Mo 1.65 -1.85 0.01; Mo 0.00 -0.64 -2.40; Mo -1.65 -1.85 0.01; Mo 0.00 -0.64 2.40; Mo 0.00 3.01 0.00; Mo 3.16 -0.64 -2.25; Mo 3.16 -0.64 2.25; Mo -3.16 -0.64 2.25; Mo -3.17 -0.64 -2.25; Mo 0.00 2.54 -3.02; Mo 0.00 2.54 3.02; Mo 0.00 -3.61 -1.63; Mo 0.00 -3.61 1.64; Mo 1.59 -2.43 -3.50; Mo -1.59 -2.43 -3.50; Mo 1.59 -2.43 3.50; Mo -1.59 -2.43 3.50; Mo -1.58 0.64 -4.23; Mo 1.58 0.64 -4.23; Mo 1.58 0.64 4.23; Mo -1.58 0.64 4.23; Mo -1.57 4.40 -1.63; Mo 1.57 4.40 1.63; Mo -1.57 4.40 1.63; Mo 1.57 4.40 -1.63; Mo 3.17 2.55 3.01; Mo 3.17 2.55 -3.01; Mo -3.17 2.55 -3.01; Mo -3.17 2.55 3.01; Mo 1.56 -4.97 0.00; Mo -1.56 -4.97 0.00; Mo 0.00 -1.20 -5.40; Mo 0.00 -1.20 5.40; Mo 0.00 6.19 0.00; Mo 1.57 3.76 -4.78; Mo -1.58 3.76 -4.78; Mo 1.57 3.76 4.78; Mo -1.58 3.76 4.78; Mo 0.00 1.91 -6.02; Mo 0.00 1.91 6.02; Mo 3.15 -1.20 -5.37; Mo 3.15 -1.20 5.37; Mo -3.15 -1.20 -5.37; Mo -3.16 -1.20 5.37; Mo 0.00 -4.27 -4.78; Mo 0.00 -4.26 4.78; Mo 0.00 5.60 3.48; Mo 0.00 5.60 -3.48; Mo 0.01 -6.82 1.27; Mo -0.01 -6.82 -1.27; Mo 3.15 1.90 6.02; Mo 3.15 1.90 -6.02; Mo -3.15 1.90 -6.02; Mo -3.15 1.90 6.02; Mo -1.58 0.04 -7.23; Mo 1.58 0.04 -7.23; Mo 1.58 0.04 7.24; Mo -1.58 0.04 7.24; Mo 1.58 -3.05 -6.62; Mo -1.58 -3.05 -6.62; Mo 1.58 -3.05 6.63; Mo -1.58 -3.05 6.63; Mo 0.00 4.99 -6.62; Mo 0.00 4.99 6.62; Mo 0.00 -7.39 -4.20; Mo 0.00 -7.39 4.20; Mo 1.58 3.14 -7.89; Mo -1.58 3.14 -7.89; Mo 1.58 3.14 7.89; Mo -1.58 3.14 7.89; Mo 0.00 -1.83 -8.48; Mo 0.00 -1.83 8.48; Mo 0.00 1.30 -9.04; Mo 0.00 1.30 9.04; Mo 3.15 -1.82 -8.47; Mo -3.15 -1.82 -8.47; Mo 3.15 -1.82 8.47; Mo -3.15 -1.82 8.47; Mo 0.00 -4.90 -7.89; Mo 0.00 -4.90 7.89; Mo 3.15 1.30 -9.04; Mo -3.15 1.30 -9.04; Mo 3.15 1.30 9.04; Mo -3.15 1.30 9.04; Mo 1.57 -0.59 -10.23; Mo -1.58 -0.59 -10.23; Mo 1.58 -0.59 10.23; Mo -1.58 -0.59 10.23; Mo 1.57 -3.67 -9.75; Mo -1.58 -3.67 -9.75; Mo 1.57 -3.67 9.76; Mo -1.58 -3.67 9.75; Mo 0.00 4.36 -9.75; Mo 0.00 4.36 9.76; Mo 0.00 -7.99 -7.22; Mo 0.00 -7.99 7.23; Mo 1.57 2.58 -11.01; Mo -1.58 2.58 -11.02; Mo 1.57 2.58 11.02; Mo -1.58 2.58 11.02; Mo 0.00 -2.47 -11.58; Mo 0.00 -2.47 11.59; Mo 0.00 0.73 -11.92; Mo 0.00 0.73 11.92; Mo 3.15 -2.47 -11.58; Mo -3.15 -2.47 -11.58; Mo 3.15 -2.47 11.59; Mo -3.15 -2.47 11.59; Mo 0.00 -5.45 -11.01; Mo 0.00 -5.45 11.02; Mo 3.15 0.73 -11.92; Mo -3.15 0.73 -11.92; Mo 3.15 0.73 11.92; Mo -3.15 0.73 11.92; Mo 0.00 7.44 -10.22; Mo 0.00 7.44 10.23; Mo 1.57 -1.11 -13.19; Mo -1.58 -1.11 -13.19; Mo 0.00 3.78 -13.19; Mo 1.57 -4.26 -13.19; Mo -1.58 -4.26 -13.19; Mo 0.00 6.92 -13.19"}, "run_times": ["relaxations with the learned potential PET-MAD, which propose the guest's sites, 3 runs (126 to 128 atoms): 60 to 151 s each on 16 vCPUs (AMD EPYC, Intel Xeon).", "r²SCAN relaxation, 14 runs (126 to 129 atoms): 150 to 1,873 s each on 8 vCPUs (AMD EPYC, Intel Xeon).", "r²SCAN single point, with a search for lower electronic states, in the DFT code (128 atoms): 340 s on 16 vCPUs (AMD EPYC).", "r²SCAN single point, with a search for lower electronic states, in the DFT code, 12 runs (126 to 128 atoms): 38 to 72 s each on one H200.", "PBEsol stresses of the perfect crystal, for its lattice, in the DFT code (1 atoms): 5 s on 16 vCPUs (AMD EPYC).", "PBEsol single point, with a search for lower electronic states, in the DFT code, 5 runs (126 to 128 atoms): 19 to 25 s each on one H200.", "PBEsol single point, with a search for lower electronic states, in the DFT code (128 atoms): 144 s on 16 vCPUs (AMD EPYC).", "RPBE stresses of the perfect crystal, for its lattice, in the DFT code (1 atoms): 4 s on 16 vCPUs (AMD EPYC).", "RPBE single point, with a search for lower electronic states, in the DFT code, 5 runs (126 to 128 atoms): 19 to 26 s each on one H200.", "RPBE single point, with a search for lower electronic states, in the DFT code (128 atoms): 100 s on 16 vCPUs (AMD EPYC).", "r²SCAN relaxation, 5 runs (126 to 127 atoms): 14 to 21 s each on one H200."]}